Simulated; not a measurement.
{"series": "Core-level shifts of the host's atoms around a guest on a site of Ga next to an interstitial H in wurtzite GaN", "what_changes": "the guest and the charge, and with them at times the shape or the kind of site", "about": "These values are gathered from the members' own records, and the series may have further members that aren't given here. A pair of members is compared in the methods that have both. The methods disagree on it if two put it in opposite orders, each by more than any stated margin, and it's otherwise too close to tell if one is within that margin. Signs are counted likewise. A percentage is null where the mean size is within the margin. Agreement between methods doesn't show that they're right.", "quantities": [{"quantity": "the N 1s shift of any N that is bonded to H, or else of the defect's own N, or else of the one whose bonds it changes most, or if our count of bonds finds none, of the one within 5.5 Å that has the largest initial-state shift, against its own site in the perfect crystal (or, if it's on none, the mean of the sites), in eV", "methods_and_checks": ["Each is a ΔSCF shift in VASP, with a whole core hole, on r²SCAN's structure in a cell of 156 sites, and is positive for a higher binding energy. A small v is a vacancy. This method missed its lab check: r²SCAN's shifts of hosts' atoms were a mean 56% off those measured for the same bonds at surfaces, at interfaces and in films, mostly too large at charged defects and too small at neutral ones, and its shifts of guests were 89% off. That of Si–H in silicon had the wrong sign, and no metal's line was checked."], "members": [{"member": "Al_Ga–H_i(+1)", "note": "The N is on or near a site of its own, 1.0 Å from the nearest part of the defect, and has 1 H at 1.01 Å, 1 Al at 1.90 Å and 2 Ga at 1.96 to 1.97 Å.", "r²SCAN": 1.28, "HSE06": 1.29, "PBEsol": 1.11}, {"member": "Al_Ga–H_i(-1)", "note": "The N is on or near a site of its own, 1.9 Å from the nearest part of the defect, and has 3 Ga at 1.91 to 1.97 Å and 1 Al at 1.92 Å.", "r²SCAN": -0.86, "HSE06": -0.88, "PBEsol": -0.84}, {"member": "B_Ga–H_i(+1)", "note": "The N is on or near a site of its own, 1.0 Å from the nearest part of the defect, and has 1 H at 1.01 Å and 3 Ga at 1.94 to 1.95 Å.", "r²SCAN": 1.06, "HSE06": 1.05, "PBEsol": 0.94}, {"member": "Be_Ga–H_i(0)", "note": "The N is on or near a site of its own, 1.0 Å from the nearest part of the defect, and has 1 H at 1.01 Å and 3 Ga at 1.94 Å.", "r²SCAN": 0.82, "HSE06": 0.79, "PBEsol": 0.69}, {"member": "Ca_Ga–H_i(0)", "note": "The N is on or near a site of its own, 1.0 Å from the nearest part of the defect, and has 1 H at 1.02 Å, 3 Ga at 2.00 to 2.01 Å and 1 Ca at 2.28 Å. Another N shifts the other way, by -0.88 eV in r²SCAN.", "r²SCAN": 0.94, "HSE06": 0.94, "PBEsol": 0.81}, {"member": "Cd_Ga–H_i(0)", "note": "The N is on or near a site of its own, 1.0 Å from the nearest part of the defect, and has 1 H at 1.03 Å, 3 Ga at 1.99 to 2.00 Å and 1 Cd at 2.36 Å. Another N shifts the other way, by -0.54 eV in r²SCAN.", "r²SCAN": 0.93, "HSE06": 0.93, "PBEsol": 0.8}, {"member": "Ge_Ga–H_i(0)", "note": "The N is on or near a site of its own, 2.0 Å from the nearest part of the defect, and has 3 Ga at 1.98 Å and 1 Ge at 2.02 Å. Another N shifts the other way, by -0.23 eV in r²SCAN.", "r²SCAN": 0.2, "HSE06": 0.2, "PBEsol": 0.18}, {"member": "In_Ga–H_i(+1)", "note": "The N is on or near a site of its own, 1.0 Å from the nearest part of the defect, and has 1 H at 1.03 Å, 3 Ga at 2.04 to 2.05 Å and 1 In at 2.23 Å.", "r²SCAN": 1.54, "HSE06": 1.55, "PBEsol": 1.39}, {"member": "In_Ga–H_i(-1)", "note": "The N is on or near a site of its own, 2.1 Å from the nearest part of the defect, and has 3 Ga at 1.89 to 1.95 Å and 1 In at 2.14 Å.", "r²SCAN": -1.01, "HSE06": -1.02, "PBEsol": -0.97}, {"member": "Li_Ga–H_i(-1)", "note": "The N is on or near a site of its own, 1.0 Å from the nearest part of the defect, and has 1 H at 1.01 Å and 3 Ga at 1.95 Å. Another N's initial-state shift in r²SCAN is the other way, -1.40 eV against this one's +0.05.", "r²SCAN": 0.52, "HSE06": 0.49, "PBEsol": 0.39}, {"member": "Mg_Ga–H_i(0)", "note": "The N is on or near a site of its own, 1.0 Å from the nearest part of the defect, and has 1 H at 1.03 Å, 3 Ga at 2.02 to 2.03 Å and 1 Mg at 2.16 Å. Another N shifts the other way, by -0.60 eV in r²SCAN.", "r²SCAN": 1.12, "HSE06": 1.1, "PBEsol": 0.96}, {"member": "Sc_Ga–H_i(+1)", "note": "The N is on or near a site of its own, 1.0 Å from the nearest part of the defect, and has 1 H at 1.03 Å, 3 Ga at 2.05 to 2.06 Å and 1 Sc at 2.15 Å.", "r²SCAN": 1.55, "HSE06": 1.57, "PBEsol": 1.39}, {"member": "Sc_Ga–H_i(-1)", "note": "The N is on or near a site of its own, 2.1 Å from the nearest part of the defect, and has 3 Ga at 1.90 to 1.95 Å and 1 Sc at 2.08 Å.", "r²SCAN": -1.09, "HSE06": -1.11, "PBEsol": -1.06}, {"member": "Si_Ga–H_i(0)", "note": "The N is on or near a site of its own, 1.8 Å from the nearest part of the defect, and has 1 Si at 1.82 Å and 3 Ga at 1.95 to 2.02 Å.", "r²SCAN": 0.08, "HSE06": 0.07, "PBEsol": 0.06}, {"member": "Sn_Ga–H_i(0)", "note": "The N is on or near a site of its own, 2.1 Å from the nearest part of the defect, and has 3 Ga at 1.96 to 1.97 Å and 1 Sn at 2.11 Å. Another N shifts the other way, by -0.28 eV in r²SCAN.", "r²SCAN": 0.2, "HSE06": 0.22, "PBEsol": 0.18}, {"member": "Zn_Ga–H_i(0)", "note": "The N is on or near a site of its own, 1.0 Å from the nearest part of the defect, and has 1 H at 1.02 Å and 3 Ga at 1.95 Å.", "r²SCAN": 0.86, "HSE06": 0.88, "PBEsol": 0.72}], "agreement": {"margin": 0.1, "all methods": {"on_each_member's_sign": {"agree": 15, "disagree": 0, "too_close_to_tell": 1}, "on_each_pair's_order": {"agree": 112, "disagree": 0, "too_close_to_tell": 8}}, "HSE06 against r²SCAN": {"on_each_member's_sign": {"agree": 15, "disagree": 0, "too_close_to_tell": 1}, "on_each_pair's_order": {"agree": 112, "disagree": 0, "too_close_to_tell": 8}, "mean_difference": -0.00437, "mean_absolute_difference_as_percent_of_the_mean_size": 1.6, "mean_absolute_difference_in_changes_between_members_as_percent_of_their_mean_size": 2.1}, "PBEsol against r²SCAN": {"on_each_member's_sign": {"agree": 15, "disagree": 0, "too_close_to_tell": 1}, "on_each_pair's_order": {"agree": 112, "disagree": 0, "too_close_to_tell": 8}, "mean_difference": -0.0869, "mean_absolute_difference_as_percent_of_the_mean_size": 11.2, "mean_absolute_difference_in_changes_between_members_as_percent_of_their_mean_size": 8.7}}}, {"quantity": "the Ga 2p shift of the defect's own Ga, or else of the one whose bonds it changes most, or if our count of bonds finds none, of the one within 5.5 Å that has the largest initial-state shift, against its own site in the perfect crystal (or, if it's on none, the mean of the sites), in eV", "methods_and_checks": ["Each is a ΔSCF shift in VASP, with a whole core hole, on r²SCAN's structure in a cell of 156 sites, and is positive for a higher binding energy. A small v is a vacancy. This method missed its lab check: r²SCAN's shifts of hosts' atoms were a mean 56% off those measured for the same bonds at surfaces, at interfaces and in films, mostly too large at charged defects and too small at neutral ones, and its shifts of guests were 89% off. That of Si–H in silicon had the wrong sign, and no metal's line was checked."], "members": [{"member": "Al_Ga–H_i(+1)", "note": "The Ga is on or near a site of its own, 1.9 Å from the nearest part of the defect, and has 4 N at 1.88 to 2.43 Å and 1 H at 1.92 Å.", "r²SCAN": 1.18, "HSE06": 1.22, "PBEsol": 1.13}, {"member": "Al_Ga–H_i(-1)", "note": "The Ga is on or near a site of its own, 1.8 Å from the nearest part of the defect, and has 1 H at 1.84 Å and 4 N at 1.97 to 2.03 Å. It was chosen for its initial-state shift.", "r²SCAN": -0.68, "HSE06": -0.69, "PBEsol": -0.68}, {"member": "In_Ga–H_i(+1)", "note": "The Ga is on or near a site of its own, 2.1 Å from the nearest part of the defect, and has 4 N at 1.91 to 2.04 Å. It was chosen for its initial-state shift.", "r²SCAN": 0.75, "HSE06": 0.77, "PBEsol": 0.72}, {"member": "In_Ga–H_i(-1)", "note": "The Ga is on or near a site of its own, 1.8 Å from the nearest part of the defect, and has 1 H at 1.84 Å and 4 N at 1.95 to 2.01 Å. It was chosen for its initial-state shift.", "r²SCAN": -0.74, "HSE06": -0.75, "PBEsol": -0.73}, {"member": "Li_Ga–H_i(-1)", "note": "The Ga is on or near a site of its own, 2.7 Å from the nearest part of the defect, and has 4 N at 1.91 to 1.97 Å and 1 Li at 2.66 Å.", "r²SCAN": -0.56, "HSE06": -0.57, "PBEsol": -0.54}, {"member": "Sc_Ga–H_i(+1)", "note": "The Ga is on or near a site of its own, 2.1 Å from the nearest part of the defect, and has 4 N at 1.91 to 2.05 Å. It was chosen for its initial-state shift.", "r²SCAN": 0.79, "HSE06": 0.82, "PBEsol": 0.76}, {"member": "Sc_Ga–H_i(-1)", "note": "The Ga is on or near a site of its own, 1.9 Å from the nearest part of the defect, and has 1 H at 1.85 Å and 4 N at 1.95 to 2.02 Å. It was chosen for its initial-state shift.", "r²SCAN": -0.71, "HSE06": -0.71, "PBEsol": -0.7}], "agreement": {"margin": 0.1, "all methods": {"on_each_member's_sign": {"agree": 7, "disagree": 0}, "on_each_pair's_order": {"agree": 17, "disagree": 0, "too_close_to_tell": 4}}, "HSE06 against r²SCAN": {"on_each_member's_sign": {"agree": 7, "disagree": 0}, "on_each_pair's_order": {"agree": 17, "disagree": 0, "too_close_to_tell": 4}, "mean_difference": 0.00857, "mean_absolute_difference_as_percent_of_the_mean_size": 2.2, "mean_absolute_difference_in_changes_between_members_as_percent_of_their_mean_size": 2.6}, "PBEsol against r²SCAN": {"on_each_member's_sign": {"agree": 7, "disagree": 0}, "on_each_pair's_order": {"agree": 17, "disagree": 0, "too_close_to_tell": 4}, "mean_difference": -0.01, "mean_absolute_difference_as_percent_of_the_mean_size": 2.8, "mean_absolute_difference_in_changes_between_members_as_percent_of_their_mean_size": 3.2}}}]}